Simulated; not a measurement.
{"formula": "K2AgP4O12", "space_group": "Cc", "property": "Bader charges", "method": {"name": "r²SCAN, with Bader's analysis of the density", "program": "our DFT code", "known_error": "In our tests on over 100 crystals, our DFT code's and VASP's mean charges of an element differed by 0.01 e in the median, and by about 0.3 e at most, in perchlorates, where our DFT code's match a calculation with all the electrons."}, "notes": ["Sites are numbered by element in the order of the structure's list, and are given only where an element's atoms differ by 0.05 e or more.", "A Bader charge is not an oxidation state: in a salt it's usually smaller, and in an alloy it also counts how the atoms share the space.", "Our own script averages the atoms' charges, and gives any maximum of the density on a bond between two like atoms of a non-metal or metalloid to those atoms.", "The remaining notes are on the crystal's structure and ground state.", "r²SCAN can choose the wrong magnetic order, or give one to a crystal that really has none."], "caution": "The crystal's structure or ground state is in some doubt; see the notes after the results.", "structure": {"cell": {"a": 11.088, "b": 12.568, "c": 8.018, "beta": 100.51}, "sites": [["K", "4a", 0, 0.1248, 0], ["K", "4a", 0.1994, 0.3599, 0.812], ["Ag", "4a", 0.3671, 0.1602, 0.1502], ["P", "4a", 0.0372, 0.1587, 0.4734], ["P", "4a", 0.1855, 0.3181, 0.3265], ["P", "4a", 0.247, 0.0718, 0.7285], ["P", "4a", 0.4825, 0.0788, 0.6017], ["O", "4a", 0.0022, 0.3454, 0.9678], ["O", "4a", 0.0126, 0.2338, 0.6087], ["O", "4a", 0.0888, 0.2226, 0.3267], ["O", "4a", 0.0959, 0.4159, 0.2598], ["O", "4a", 0.1523, 0.0869, 0.5534], ["O", "4a", 0.2112, 0.1379, 0.8644], ["O", "4a", 0.2571, 0.0464, 0.2535], ["O", "4a", 0.2557, 0.2945, 0.1865], ["O", "4a", 0.2532, 0.3436, 0.4977], ["O", "4a", 0.371, 0.1207, 0.6851], ["O", "4a", 0.4407, 0.4129, 0.8845], ["O", "4a", 0.4692, 0.0372, 0.0589]], "relaxed_in": "r²SCAN", "starting_structure": "a guess, made by putting other elements into another crystal's structure, and relaxing or resizing it with learned potentials"}, "values": {"mean_charges_e": {"K": 0.9, "Ag": 1.18, "P": 3.86, "O": -1.54}, "charges_of_unlike_sites_e": {"O1": -1.54, "O2": -1.48, "O3": -1.61, "O4": -1.6, "O5": -1.61, "O6": -1.53, "O7": -1.45, "O8": -1.46, "O9": -1.55, "O10": -1.61, "O11": -1.55, "O12": -1.45}, "mean_basin_volumes_Å3": {"K": 20.4, "Ag": 15.8, "P": 3.0, "O": 16.6}}, "ground_state": {"method": "r²SCAN", "program": "our DFT code", "energy_above_hull_meV_per_atom": 0, "magnetic_order": "ferromagnetic", "kind_of_order_is_decided_in_this_method": false}, "notes_on_the_results": {"notes": ["The basins leave out 3% of the cell, where the density is under 0.001 electrons per bohr³.", "The remaining notes are on the crystal's structure and ground state.", "The magnetic order is undecided, since the lowest states are too close to rank with confidence.", "Without a U, the gap in r²SCAN of a compound with moments on an open d shell can be several times too narrow."]}, "run_times": {"this_property": ["Our DFT code, r²SCAN single point with Bader charges (38 atoms, 75 k-points, spin-polarised): 3.4 min on 16 vCPUs (Intel Xeon)."]}}